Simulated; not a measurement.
{"series": "Grain boundaries in WSi2 (C11b): twins by 180° about the boundary's normal", "what_changes": "the plane", "about": "These values are gathered from the members' own records, and the series may have further members that aren't given here. A pair of members is compared in the methods that have both. The methods disagree on it if two put it in opposite orders, each by more than any stated margin, and it's otherwise too close to tell if one is within that margin. Signs are counted likewise. A percentage is null where the mean size is within the margin. Agreement between methods doesn't show that they're right.", "quantities": [{"quantity": "the boundary's energy, in J/m²"}, {"quantity": "the work of separation, in J/m²"}, {"quantity": "the excess volume, in Å³/Å²", "methods_and_checks": [{"for": ["(101)[010] symmetric tilt boundary", "(301)[010] symmetric tilt boundary", "(104)[010] symmetric tilt boundary", "(203)[010] symmetric tilt boundary"], "about": "DFT at 0 K in the DFT code, on the lowest form that a search with potentials found, but for any that was set aside. r²SCAN relaxed it, and PBEsol and RPBE are single points, scaled to their own bulk volumes. The boundary has the crystal's own composition. The parted faces keep the boundary's repeat, or a small multiple of it, with no larger reconstruction, and may keep part of the boundary. A larger repeat or a further search may find a weaker cut. Our energies of conducting compounds' boundaries have no lab check, as we found no usable measurement."}, {"for": ["(103)[010] symmetric tilt boundary", "(112)[1-10] symmetric tilt boundary", "(114)[1-10] symmetric tilt boundary", "(211) twin boundary", "(213) twin boundary", "(102)[010] symmetric tilt boundary", "(111)[1-10] symmetric tilt boundary", "Σ5 (310)[001] symmetric tilt boundary", "(312) twin boundary", "(314) twin boundary", "(321) twin boundary", "(113)[1-10] symmetric tilt boundary", "(323) twin boundary", "(201)[010] symmetric tilt boundary", "(411) twin boundary", "(413) twin boundary", "(332)[1-10] symmetric tilt boundary", "Σ5 (210)[001] symmetric tilt boundary", "(334)[1-10] symmetric tilt boundary", "(212) twin boundary", "(433) twin boundary", "(221)[1-10] symmetric tilt boundary", "(311) twin boundary"], "about": "DFT at 0 K in the DFT code, on the lowest form that a search with potentials found, but for any that was set aside. r²SCAN relaxed it, and PBEsol and RPBE are single points, scaled to their own bulk volumes. The boundary has the crystal's own composition. The parted faces keep the boundary's repeat, with no larger reconstruction, and may keep part of the boundary. A larger repeat or a further search may find a weaker cut. Our energies of conducting compounds' boundaries have no lab check, as we found no usable measurement."}], "members": [{"member": "(101)[010] symmetric tilt boundary", "r²SCAN": 0.07}, {"member": "(103)[010] symmetric tilt boundary", "r²SCAN": 0.02}, {"member": "(112)[1-10] symmetric tilt boundary", "r²SCAN": 0.39}, {"member": "(114)[1-10] symmetric tilt boundary", "r²SCAN": 0.17}, {"member": "(211) twin boundary", "r²SCAN": 0.22}, {"member": "(213) twin boundary", "r²SCAN": 0.09}, {"member": "(102)[010] symmetric tilt boundary", "note": "Few or none of the search's random starts led straight to this form, so a lower one may well exist.", "r²SCAN": 0.4}, {"member": "(111)[1-10] symmetric tilt boundary", "r²SCAN": 0.29}, {"member": "(301)[010] symmetric tilt boundary", "r²SCAN": 0.32}, {"member": "Σ5 (310)[001] symmetric tilt boundary", "r²SCAN": 0.27}, {"member": "(312) twin boundary", "r²SCAN": 0.36}, {"member": "(314) twin boundary", "r²SCAN": 0.24}, {"member": "(321) twin boundary", "r²SCAN": 0.26}, {"member": "(113)[1-10] symmetric tilt boundary", "r²SCAN": 0.48}, {"member": "(323) twin boundary", "r²SCAN": 0.19}, {"member": "(104)[010] symmetric tilt boundary", "r²SCAN": 0.22}, {"member": "(201)[010] symmetric tilt boundary", "note": "Few or none of the search's random starts led straight to this form, so a lower one may well exist.", "r²SCAN": 0.34}, {"member": "(411) twin boundary", "r²SCAN": 0.22}, {"member": "(413) twin boundary", "r²SCAN": 0.2}, {"member": "(332)[1-10] symmetric tilt boundary", "r²SCAN": 0.28}, {"member": "Σ5 (210)[001] symmetric tilt boundary", "r²SCAN": 0.17}, {"member": "(334)[1-10] symmetric tilt boundary", "r²SCAN": 0.42}, {"member": "(203)[010] symmetric tilt boundary", "note": "Few or none of the search's random starts led straight to this form, so a lower one may well exist.", "r²SCAN": 0.28}, {"member": "(212) twin boundary", "r²SCAN": 0.26}, {"member": "(433) twin boundary", "r²SCAN": 0.25}, {"member": "(221)[1-10] symmetric tilt boundary", "r²SCAN": 0.21}, {"member": "(311) twin boundary", "r²SCAN": 0.34}]}]}